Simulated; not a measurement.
{"series": "The dislocations of InP, each in its lowest form found", "what_changes": "the dislocation", "about": "These values are gathered from the members' own records, and the series may have further members that aren't given here. A pair of members is compared in the methods that have both. The methods disagree on it if two put it in opposite orders, each by more than any stated margin, and it's otherwise too close to tell if one is within that margin. Signs are counted likewise. A percentage is null where the mean size is within the margin. Agreement between methods doesn't show that they're right.", "quantities": [{"quantity": "the excess energy in that array, in eV for each Å of line", "methods_and_checks": ["Plane-wave PAW DFT, on periodic arrays of dislocations 1 to 4 nm apart. r²SCAN relaxed the structures, and the other methods are single points. This kind of calculation missed its check against measurements. Only 4 of 11 HSE06 level depths were within a factor of 1.5 (median error 61%), and those of partials in CdTe, ZnSe and GaN, which charge each other in these cells, were 680–850% too deep. r²SCAN matched 9 of 11 imaged forms, no better than guessing, missing AlN's edge and GaN's mixed core. Two spacings in CdTe were 1% and 11% too wide. Energies and bond lengths are unchecked."], "members": [{"member": "30° Shockley partial", "r²SCAN": 0.34, "HSE06": 0.344, "dielectric-dependent r²SCAN hybrid": 0.354}, {"member": "90° Shockley partial", "r²SCAN": 0.484, "HSE06": 0.494, "dielectric-dependent r²SCAN hybrid": 0.502}, {"member": "perfect screw dislocation", "note": "A core is split or spread over 9 Å, so its parts lie nearer to the other dislocation than its middle does, and its energy depends on this cell more than a compact one's. The lowest form here is split into two 30° partials, side by side. ", "r²SCAN": 0.656, "HSE06": 0.667, "dielectric-dependent r²SCAN hybrid": 0.685}, {"member": "Frank partial of interstitial type", "note": "In r²SCAN this cell has little or no gap, so its energy and structure may depend on the few k-points along the line, and a hybrid's gap or moments there can be false.", "r²SCAN": 0.855, "HSE06": 0.878, "dielectric-dependent r²SCAN hybrid": 0.891}, {"member": "Frank partial of vacancy type", "note": "A core is split or spread over 10 Å, so its parts lie nearer to the other dislocation than its middle does, and its energy depends on this cell more than a compact one's.", "r²SCAN": 0.779, "HSE06": 0.789, "dielectric-dependent r²SCAN hybrid": 0.808}, {"member": "perfect 60° dislocation", "r²SCAN": 0.818, "HSE06": 0.841, "dielectric-dependent r²SCAN hybrid": 0.848}, {"member": "Lomer edge dislocation", "note": "So whatever happens over about 5 Å from a core may owe more to the cell than to a lone dislocation.", "r²SCAN": 0.945, "HSE06": 0.964, "dielectric-dependent r²SCAN hybrid": 0.979}], "agreement": {"margin": 0.005, "all methods": {"on_each_member's_sign": {"agree": 7, "disagree": 0}, "on_each_pair's_order": {"agree": 21, "disagree": 0}}, "HSE06 against r²SCAN": {"on_each_member's_sign": {"agree": 7, "disagree": 0}, "on_each_pair's_order": {"agree": 21, "disagree": 0}, "mean_difference": 0.0143, "mean_absolute_difference_as_percent_of_the_mean_size": 2.1, "mean_absolute_difference_in_changes_between_members_as_percent_of_their_mean_size": 3.4}, "dielectric-dependent r²SCAN hybrid against r²SCAN": {"on_each_member's_sign": {"agree": 7, "disagree": 0}, "on_each_pair's_order": {"agree": 21, "disagree": 0}, "mean_difference": 0.0271, "mean_absolute_difference_as_percent_of_the_mean_size": 3.9, "mean_absolute_difference_in_changes_between_members_as_percent_of_their_mean_size": 3.6}}}, {"quantity": "how far the array's Kohn–Sham gap lies below the crystal's, in eV", "methods_and_checks": ["Plane-wave PAW DFT, on periodic arrays of dislocations 1 to 4 nm apart. r²SCAN relaxed the structures, and the other methods are single points. This kind of calculation missed its check against measurements. Only 4 of 11 HSE06 level depths were within a factor of 1.5 (median error 61%), and those of partials in CdTe, ZnSe and GaN, which charge each other in these cells, were 680–850% too deep. r²SCAN matched 9 of 11 imaged forms, no better than guessing, missing AlN's edge and GaN's mixed core. Two spacings in CdTe were 1% and 11% too wide. Energies and bond lengths are unchecked."], "members": [{"member": "30° Shockley partial", "r²SCAN": 0.51, "HSE06": 0.58, "dielectric-dependent r²SCAN hybrid": 0.57}, {"member": "90° Shockley partial", "r²SCAN": 0.47, "HSE06": 0.52, "dielectric-dependent r²SCAN hybrid": 0.53}, {"member": "perfect screw dislocation", "note": "A core is split or spread over 9 Å, so its parts lie nearer to the other dislocation than its middle does, and its energy depends on this cell more than a compact one's. The lowest form here is split into two 30° partials, side by side. ", "r²SCAN": 0.37, "HSE06": 0.44, "dielectric-dependent r²SCAN hybrid": 0.43}, {"member": "Frank partial of interstitial type", "note": "In r²SCAN this cell has little or no gap, so its energy and structure may depend on the few k-points along the line, and a hybrid's gap or moments there can be false.", "r²SCAN": 0.97, "HSE06": 1.13, "dielectric-dependent r²SCAN hybrid": 1.06}, {"member": "Frank partial of vacancy type", "note": "A core is split or spread over 10 Å, so its parts lie nearer to the other dislocation than its middle does, and its energy depends on this cell more than a compact one's.", "r²SCAN": 0.1, "HSE06": 0.13, "dielectric-dependent r²SCAN hybrid": 0.14}, {"member": "perfect 60° dislocation", "r²SCAN": 0.36, "HSE06": 0.39, "dielectric-dependent r²SCAN hybrid": 0.41}, {"member": "Lomer edge dislocation", "note": "So whatever happens over about 5 Å from a core may owe more to the cell than to a lone dislocation.", "r²SCAN": 0.78, "HSE06": 0.89, "dielectric-dependent r²SCAN hybrid": 0.9}], "agreement": {"margin": 0.03, "all methods": {"on_each_member's_sign": {"agree": 7, "disagree": 0}, "on_each_pair's_order": {"agree": 20, "disagree": 0, "too_close_to_tell": 1}}, "HSE06 against r²SCAN": {"on_each_member's_sign": {"agree": 7, "disagree": 0}, "on_each_pair's_order": {"agree": 20, "disagree": 0, "too_close_to_tell": 1}, "mean_difference": 0.0743, "mean_absolute_difference_as_percent_of_the_mean_size": 14.6, "mean_absolute_difference_in_changes_between_members_as_percent_of_their_mean_size": 15.9}, "dielectric-dependent r²SCAN hybrid against r²SCAN": {"on_each_member's_sign": {"agree": 7, "disagree": 0}, "on_each_pair's_order": {"agree": 20, "disagree": 0, "too_close_to_tell": 1}, "mean_difference": 0.0686, "mean_absolute_difference_as_percent_of_the_mean_size": 13.5, "mean_absolute_difference_in_changes_between_members_as_percent_of_their_mean_size": 8.9}}}]}